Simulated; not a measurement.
{"material": "P2₁2₁2₁ ZnO₂H₂(010) on P6₃/mmc MoTe₂(0001)", "family": "junctions of semiconductors and insulators", "design": {"substrate": "MoTe2", "film": "ZnO2H2", "fit": 1}, "method": "One abrupt interface between two stoichiometric slabs in vacuum, at 0 K, with the film strained to the substrate. Indices are on the axes of each space group's standard setting. Each crystal was relaxed beforehand in r²SCAN+rVV10 in VASP. The learned potential PET-MAD ranked its faces and endings, and with D3 chose the arrangement, and but for magnetic metals and some other magnets set the film's thinning and inner displacements and each slab's far face, which DFT holds as they are. r²SCAN+rVV10 in our DFT code (PAW, 480 eV, dipole correction) relaxed up to 6 Å on each side of the interface, and the same atoms of each slab alone, for up to three pairs of endings. The values are those of the pair with the highest work of separation less the cost of its two cuts, which is the potential's less what the bare slabs gain in DFT. Band edges are those of the unstrained bulk crystals in HSE06, plus any spin–orbit shift from r²SCAN in VASP, lined up by the atoms' potentials in each slab's middle, and followed to the interface along any field there.", "check_against_measurements": {"summary": "The valence offsets were compared with published measurements on 103 pairs, whatever face was measured, and the conduction offsets on 40, many of them derived from measured gaps. They were 0.91 and 0.93 eV off (root mean square). Half of the valence offsets were within 0.38 eV, but 19 missed by over 1 eV, and the worst by 3.9 eV. Sorted afterwards, those with a face that is said to be made neutral by a partly filled plane, or with a warning of a field, did no better than predicting no change, and those with a gap of over 6 eV were about 1.2 eV off. The work and the dipole are unchecked. About a fifth of the library was added after this comparison: most of its magnets, ordered alloys and semimetals, every crystal of over 24 atoms, and those with Pr, Nd or a noble gas.", "properties": {"valence offset": {"bar": "missed, with a mean error in a change of 0.92 eV, against a bar of 0.35 and 1.76 for predicting no change", "least_change_taken_as_resolved": "0.95 eV"}, "conduction offset": {"bar": "missed, with a mean error in a change of 0.70 eV, against a bar of 0.35 and 1.42 for predicting no change", "least_change_taken_as_resolved": "0.95 eV"}}}, "warnings": ["Nothing tests how far the two crystals would react in time, or whether this interface could be grown. Other faces, endings or oxygen contents can give very different values."], "substrate": {"formula": "MoTe2", "space_group": "P6_3/mmc", "lattice_lengths_A": [3.546, 3.546, 14.239], "face": "(0001)", "cells_in_the_ending": 1, "outer_planes_before_relaxing": "Te, Mo at 1.8 Å", "on_the_relaxed_bare_face": "each element's outermost atom lies at a depth of 0.0 Å for Te and 1.8 Å for Mo", "hse06_gap_eV": 1.21, "r2scan_rvv10_gap_without_spin_orbit_coupling_eV": 0.9, "spin_orbit_coupling_included": true, "bare_ionisation_energy_eV": 5.13, "bare_electron_affinity_eV": 3.92}, "film": {"formula": "ZnO2H2", "space_group": "P2_12_12_1", "lattice_lengths_A": [4.765, 5.058, 8.44], "face": "(010)", "cells_in_the_ending": 1, "outer_planes_before_relaxing": "ZnOH₂, O at 0.4 Å, ZnOH₂ at 1.1 Å, O at 1.4 Å", "on_the_relaxed_bare_face": "each element's outermost atom lies at a depth of 0.0 Å for O, 0.1 Å for H and 0.6 Å for Zn", "note": "The lattice lengths are the unstrained crystal's, and the bare levels the strained film's.", "hse06_gap_eV": 4.92, "r2scan_rvv10_gap_without_spin_orbit_coupling_eV": 3.35, "spin_orbit_coupling_included": true, "bare_ionisation_energy_eV": 8.17, "bare_electron_affinity_eV": 3.24}, "fit": "2 cells of ZnO₂H₂(010) on 7 of MoTe₂(0001), with [101] along [5-4-10], in 76.2 Å² and 244 atoms; the film is strained by −1.6% and −3.7% in the plane and +3.1% along its normal", "values": {"valence_offset_eV": -2.3, "conduction_offset_eV": 1.41, "work_of_separation_J_per_m2": 0.39, "shortest_distance_across_A": 2.88, "interface_dipole_eV": 0.73, "alignment": "straddling (type I), with the lower conduction edge in MoTe₂ and the higher valence edge in MoTe₂"}, "standard_errors": {}, "definitions": {"valence_offset_eV": "The film's valence edge less the substrate's.", "conduction_offset_eV": "The film's conduction edge less the substrate's.", "work_of_separation_J_per_m2": "The energy to part the interface into two relaxed slabs, with the film still strained.", "shortest_distance_across_A": "The shortest distance between an atom of the substrate and one of the film.", "interface_dipole_eV": "How far joining raises the film's levels against the substrate's, from where a common vacuum level puts them."}, "search": ["the learned potential PET-MAD, with D3's dispersion, relaxed 32 placings, and has a work of separation of 0.40 J/m² for this one", "MoTe₂ ends, before relaxing and in one cell of its face, in Te, Mo at 1.8 Å", "ZnO₂H₂ ends, before relaxing and in one cell of its face, in ZnOH₂, O at 0.4 Å, ZnOH₂ at 1.1 Å, O at 1.4 Å", "ZnO₂H₂ is chiral, and the search may have laid it in either hand"], "other_endings": [], "bonding": "shortest distance across 2.88 Å (Zn–Te, the film's atom first); contacts within 1.17 times their covalent radii and 0.7 Å of both atoms' shortest: Zn–Te 2.6 per nm² at 2.88–2.92 Å", "structure": {"cell_A": [[-1.773, 9.212, 0.0], [-7.092, -6.142, 0.0], [0.0, 0.0, 60.48]], "symbols": "Te Mo Te Te Mo Te Te Mo Te Te Mo Te Te Mo Te Te Mo Te Te Mo Te Te Mo Te Te Mo Te Te Mo Te Te Mo Te Te Mo Te Te Mo Te Te Mo Te Te Mo Te Te Mo Te Te Mo Te Te Mo Te Te Mo Te Te Mo Te Te Mo Te Te Mo Te Te Mo Te Te Mo Te Te Mo Te Te Mo Te Te Mo Te Te Mo Te O H Zn H O O H Zn H O O H Zn H O O H Zn H O O H Zn H O O H Zn H O O H Zn H O O H Zn H O O H Zn H O O H Zn H O O H Zn H O O H Zn H O O H Zn H O O H Zn H O O H Zn H O O H Zn H O O H Zn H O O H Zn H O O H Zn H O O H Zn H O O H Zn H O O H Zn H O O H Zn H O O H Zn H O O H Zn H O O H Zn H O O H Zn H O O H Zn H O O H Zn H O O H Zn H O O H Zn H O O H Zn H O", "substrate_atoms": 84, "positions_from_the_learned_potential_A": [[-3.55, -2.05, 6.69], [-5.33, -1.02, 8.48], [-3.55, -2.05, 10.27], [-5.32, -1.02, 13.75], [-3.55, -2.05, 15.55], [-5.32, -1.02, 17.34], [-3.55, -2.05, 20.87], [-5.32, -1.02, 22.67], [-3.55, -2.05, 24.46], [-5.31, -1.03, 27.94], [-3.52, -2.06, 29.74], [-5.28, -1.02, 31.5], [-5.32, 1.02, 6.69], [-7.1, 2.05, 8.48], [-5.32, 1.02, 10.27], [-7.09, 2.05, 13.75], [-5.32, 1.02, 15.55], [-7.09, 2.05, 17.34], [-5.32, 1.02, 20.87], [-7.09, 2.05, 22.67], [-5.32, 1.02, 24.46], [-7.1, 2.07, 27.95], [-5.33, 1.03, 29.73], [-7.1, 2.05, 31.53], [-1.78, 1.02, 6.69], [-3.55, 2.05, 8.48], [-1.78, 1.02, 10.27], [-3.55, 2.05, 13.75], [-1.77, 1.02, 15.55], [-3.55, 2.05, 17.34], [-1.77, 1.02, 20.87], [-3.55, 2.05, 22.67], [-1.77, 1.02, 24.46], [-3.55, 2.06, 27.95], [-1.79, 1.02, 29.76], [-3.59, 2.05, 31.53], [-3.55, 4.09, 6.69], [-5.33, 5.12, 8.48], [-3.55, 4.09, 10.27], [-5.32, 5.12, 13.75], [-3.55, 4.09, 15.55], [-5.32, 5.12, 17.34], [-3.55, 4.09, 20.87], [-5.32, 5.12, 22.67], [-3.55, 4.09, 24.46], [-5.32, 5.11, 27.96], [-3.54, 4.1, 29.76], [-5.3, 5.11, 31.57], [-7.1, 4.09, 6.69], [-7.1, -4.09, 8.48], [-7.1, 4.09, 10.27], [-7.09, -4.09, 13.75], [-7.09, 4.09, 15.55], [-7.09, -4.09, 17.34], [-7.09, 4.09, 20.87], [-7.09, -4.09, 22.67], [-7.09, 4.09, 24.46], [-7.1, -4.09, 27.97], [-7.1, 4.11, 29.77], [-7.13, -4.07, 31.55], [-7.1, -2.05, 6.69], [-1.78, 5.12, 8.48], [-7.1, -2.05, 10.27], [-1.77, 5.12, 13.75], [-7.09, -2.05, 15.55], [-1.77, 5.12, 17.34], [-7.09, -2.05, 20.87], [-1.77, 5.12, 22.67], [-7.09, -2.05, 24.46], [-1.77, 5.12, 27.95], [-7.1, -2.04, 29.75], [-1.77, 5.15, 31.52], [-1.78, 7.17, 6.69], [-1.78, -1.02, 8.48], [-1.78, 7.16, 10.27], [-1.77, -1.02, 13.75], [-1.77, 7.17, 15.55], [-1.77, -1.02, 17.34], [-1.77, 7.17, 20.87], [-1.77, -1.02, 22.67], [-1.77, 7.17, 24.46], [-1.78, -1.01, 27.94], [-1.78, 7.18, 29.73], [-1.76, -1.03, 31.55], [-1.15, -0.57, 53.79], [-5.72, -3.58, 53.73], [-2.48, 6.96, 53.21], [-3.8, 2.7, 53.38], [-7.2, -3.65, 53.41], [-4.26, 3.28, 52.77], [-7.29, -3.05, 52.64], [-0.33, 0.78, 52.69], [-3.81, 5.02, 52.56], [-3.84, 5.97, 52.35], [-7.2, -2.32, 50.99], [-2.66, 0.7, 50.93], [-4.12, 2.6, 50.91], [-3.04, 6.08, 50.76], [-1.01, 0.88, 50.81], [-2.33, 5.93, 50.09], [-0.86, 0.17, 50.16], [-1.0, 2.56, 49.83], [-2.69, 4.3, 49.81], [-2.81, 3.33, 49.69], [-1.07, -0.56, 48.5], [-5.6, -3.58, 48.38], [-2.44, 6.77, 48.35], [-3.62, 3.28, 48.18], [-7.23, -3.76, 48.11], [-4.25, 3.51, 47.46], [-7.35, -3.1, 47.38], [-0.21, 0.64, 47.21], [-3.87, 5.1, 47.2], [-3.74, 6.07, 47.06], [-7.25, -2.33, 45.9], [-2.72, 0.69, 45.78], [-4.11, 2.63, 45.74], [-2.93, 6.11, 45.58], [-1.09, 0.89, 45.51], [-2.29, 5.89, 44.85], [-0.97, 0.22, 44.78], [-1.02, 2.62, 44.6], [-2.68, 4.29, 44.58], [-2.81, 3.32, 44.45], [-1.07, -0.56, 43.28], [-5.6, -3.58, 43.17], [-2.44, 6.77, 43.13], [-3.62, 3.28, 42.97], [-7.23, -3.76, 42.9], [-4.25, 3.51, 42.24], [-7.35, -3.1, 42.17], [-0.21, 0.64, 42.0], [-3.87, 5.1, 41.98], [-3.74, 6.07, 41.85], [-7.25, -2.33, 40.69], [-2.72, 0.69, 40.57], [-4.11, 2.63, 40.53], [-2.93, 6.11, 40.36], [-1.09, 0.89, 40.3], [-2.29, 5.89, 39.64], [-0.97, 0.22, 39.57], [-1.02, 2.62, 39.39], [-2.68, 4.29, 39.37], [-2.81, 3.32, 39.25], [-1.12, -0.54, 38.04], [-5.64, -3.61, 37.91], [-2.4, 6.78, 37.93], [-3.56, 3.22, 37.69], [-7.31, -3.73, 37.64], [-4.23, 3.43, 36.99], [-7.38, -3.04, 36.95], [-0.19, 0.64, 36.81], [-3.84, 5.06, 36.84], [-3.76, 6.04, 36.76], [-7.09, -2.28, 35.33], [-2.61, 0.64, 35.13], [-4.12, 2.69, 35.18], [-3.02, 6.08, 35.14], [-0.86, 0.8, 34.96], [-2.41, 5.9, 34.4], [-0.44, 0.14, 34.4], [-0.96, 2.6, 34.24], [-2.6, 4.39, 34.2], [-2.66, 3.37, 34.11], [-4.69, -3.65, 53.79], [-2.18, -0.51, 53.73], [-6.03, 3.89, 53.21], [-7.35, -0.37, 53.38], [-3.65, -0.57, 53.41], [-7.81, 0.21, 52.77], [-3.75, 0.02, 52.64], [-3.87, -2.29, 52.69], [-7.36, 1.95, 52.56], [-7.39, 2.9, 52.35], [-3.65, 0.75, 50.99], [-6.21, -2.37, 50.93], [-7.67, -0.47, 50.91], [-6.58, 3.01, 50.76], [-4.56, -2.19, 50.81], [-5.87, 2.86, 50.09], [-4.4, -2.9, 50.16], [-4.55, -0.51, 49.83], [-6.23, 1.23, 49.81], [-6.35, 0.26, 49.69], [-4.62, -3.63, 48.5], [-2.06, -0.51, 48.38], [-5.98, 3.7, 48.35], [-7.17, 0.21, 48.18], [-3.68, -0.69, 48.11], [-7.8, 0.44, 47.46], [-3.81, -0.03, 47.38], [-3.76, -2.43, 47.21], [-7.42, 2.03, 47.2], [-7.28, 3.0, 47.06], [-3.7, 0.74, 45.9], [-6.27, -2.38, 45.78], [-7.66, -0.44, 45.74], [-6.47, 3.04, 45.58], [-4.64, -2.18, 45.51], [-5.84, 2.82, 44.85], [-4.51, -2.85, 44.78], [-4.56, -0.45, 44.6], [-6.23, 1.22, 44.58], [-6.36, 0.25, 44.45], [-4.62, -3.63, 43.28], [-2.06, -0.51, 43.17], [-5.98, 3.7, 43.13], [-7.17, 0.21, 42.97], [-3.68, -0.69, 42.9], [-7.8, 0.44, 42.24], [-3.81, -0.03, 42.17], [-3.76, -2.43, 42.0], [-7.42, 2.03, 41.98], [-7.28, 3.0, 41.85], [-3.7, 0.74, 40.69], [-6.27, -2.38, 40.57], [-7.66, -0.44, 40.53], [-6.47, 3.04, 40.36], [-4.64, -2.18, 40.3], [-5.84, 2.82, 39.64], [-4.51, -2.85, 39.57], [-4.56, -0.45, 39.39], [-6.23, 1.22, 39.37], [-6.36, 0.25, 39.25], [-4.66, -3.63, 38.04], [-2.09, -0.51, 37.91], [-5.93, 3.69, 37.91], [-7.12, 0.16, 37.69], [-3.76, -0.66, 37.64], [-7.8, 0.38, 37.01], [-3.83, 0.03, 36.95], [-3.75, -2.43, 36.81], [-7.37, 2.01, 36.79], [-7.28, 2.99, 36.71], [-3.56, 0.76, 35.29], [-6.13, -2.37, 35.19], [-7.79, -0.38, 35.21], [-6.44, 3.12, 35.06], [-4.39, -2.23, 34.95], [-5.82, 2.88, 34.35], [-3.96, -2.84, 34.34], [-4.69, -0.43, 34.3], [-6.21, 1.4, 34.24], [-6.36, 0.39, 34.17]], "relaxed_positions_A": [[-3.55, -2.05, 6.69], [-5.33, -1.02, 8.48], [-3.55, -2.05, 10.27], [-5.32, -1.02, 13.75], [-3.55, -2.05, 15.55], [-5.32, -1.02, 17.34], [-3.55, -2.05, 20.87], [-5.32, -1.02, 22.67], [-3.55, -2.05, 24.46], [-5.31, -1.03, 27.95], [-3.52, -2.07, 29.73], [-5.28, -1.03, 31.5], [-5.32, 1.02, 6.69], [-7.1, 2.05, 8.48], [-5.32, 1.02, 10.27], [-7.09, 2.05, 13.75], [-5.32, 1.02, 15.55], [-7.09, 2.05, 17.34], [-5.32, 1.02, 20.87], [-7.09, 2.05, 22.67], [-5.32, 1.02, 24.46], [-7.1, 2.06, 27.95], [-5.34, 1.03, 29.74], [-7.12, 2.05, 31.54], [-1.78, 1.02, 6.69], [-3.55, 2.05, 8.48], [-1.78, 1.02, 10.27], [-3.55, 2.05, 13.75], [-1.77, 1.02, 15.55], [-3.55, 2.05, 17.34], [-1.77, 1.02, 20.87], [-3.55, 2.05, 22.67], [-1.77, 1.02, 24.46], [-3.55, 2.05, 27.96], [-1.8, 1.01, 29.76], [-3.59, 2.03, 31.54], [-3.55, 4.09, 6.69], [-5.33, 5.12, 8.48], [-3.55, 4.09, 10.27], [-5.32, 5.12, 13.75], [-3.55, 4.09, 15.55], [-5.32, 5.12, 17.34], [-3.55, 4.09, 20.87], [-5.32, 5.12, 22.67], [-3.55, 4.09, 24.46], [-5.32, 5.1, 27.96], [-3.55, 4.08, 29.76], [-5.31, 5.11, 31.57], [-7.1, 4.09, 6.69], [-7.1, -4.09, 8.48], [-7.1, 4.09, 10.27], [-7.09, -4.09, 13.75], [-7.09, 4.09, 15.55], [-7.09, -4.09, 17.34], [-7.09, 4.09, 20.87], [-7.09, -4.09, 22.67], [-7.09, 4.09, 24.46], [-7.1, -4.1, 27.98], [-7.09, 4.1, 29.77], [-7.12, -4.08, 31.54], [-7.1, -2.05, 6.69], [-1.78, 5.12, 8.48], [-7.1, -2.05, 10.27], [-1.77, 5.12, 13.75], [-7.09, -2.05, 15.55], [-1.77, 5.12, 17.34], [-7.09, -2.05, 20.87], [-1.77, 5.12, 22.67], [-7.09, -2.05, 24.46], [-1.78, 5.11, 27.95], [-7.1, -2.04, 29.74], [-1.76, 5.14, 31.52], [-1.78, 7.17, 6.69], [-1.78, -1.02, 8.48], [-1.78, 7.16, 10.27], [-1.77, -1.02, 13.75], [-1.77, 7.17, 15.55], [-1.77, -1.02, 17.34], [-1.77, 7.17, 20.87], [-1.77, -1.02, 22.67], [-1.77, 7.17, 24.46], [-1.78, -1.02, 27.94], [-1.78, 7.17, 29.73], [-1.77, -1.04, 31.55], [-1.14, -0.57, 53.79], [-5.71, -3.57, 53.73], [-2.47, 6.97, 53.21], [-3.79, 2.7, 53.38], [-7.19, -3.64, 53.41], [-4.25, 3.29, 52.77], [-7.28, -3.04, 52.64], [-0.32, 0.79, 52.69], [-3.8, 5.03, 52.57], [-3.83, 5.98, 52.35], [-7.19, -2.31, 50.99], [-2.65, 0.71, 50.93], [-4.11, 2.61, 50.91], [-3.03, 6.08, 50.76], [-1.0, 0.89, 50.81], [-2.32, 5.94, 50.09], [-0.85, 0.18, 50.16], [-0.99, 2.57, 49.83], [-2.68, 4.31, 49.81], [-2.8, 3.34, 49.69], [-1.06, -0.55, 48.5], [-5.59, -3.57, 48.39], [-2.43, 6.77, 48.35], [-3.61, 3.29, 48.18], [-7.22, -3.76, 48.11], [-4.24, 3.52, 47.46], [-7.34, -3.09, 47.38], [-0.2, 0.65, 47.21], [-3.86, 5.11, 47.2], [-3.73, 6.08, 47.06], [-7.24, -2.33, 45.9], [-2.71, 0.7, 45.79], [-4.1, 2.64, 45.74], [-2.92, 6.12, 45.58], [-1.08, 0.9, 45.51], [-2.28, 5.9, 44.85], [-0.96, 0.23, 44.78], [-1.01, 2.63, 44.6], [-2.67, 4.3, 44.58], [-2.81, 3.33, 44.45], [-1.06, -0.55, 43.29], [-5.59, -3.57, 43.17], [-2.43, 6.77, 43.13], [-3.61, 3.29, 42.97], [-7.22, -3.76, 42.9], [-4.24, 3.52, 42.24], [-7.34, -3.09, 42.17], [-0.2, 0.65, 42.0], [-3.86, 5.11, 41.98], [-3.73, 6.08, 41.85], [-7.24, -2.33, 40.69], [-2.71, 0.7, 40.57], [-4.1, 2.64, 40.53], [-2.92, 6.12, 40.36], [-1.08, 0.9, 40.3], [-2.28, 5.9, 39.64], [-0.96, 0.23, 39.57], [-1.01, 2.63, 39.39], [-2.67, 4.3, 39.37], [-2.8, 3.33, 39.26], [-1.11, -0.55, 38.04], [-5.64, -3.61, 37.92], [-2.39, 6.77, 37.92], [-3.56, 3.22, 37.69], [-7.31, -3.73, 37.63], [-4.22, 3.42, 37.0], [-7.38, -3.03, 36.94], [-0.19, 0.64, 36.81], [-3.84, 5.06, 36.84], [-3.76, 6.04, 36.77], [-7.09, -2.28, 35.3], [-2.61, 0.65, 35.14], [-4.13, 2.69, 35.18], [-3.01, 6.11, 35.15], [-0.87, 0.8, 34.96], [-2.41, 5.95, 34.41], [-0.48, 0.11, 34.4], [-0.95, 2.59, 34.22], [-2.6, 4.4, 34.22], [-2.66, 3.39, 34.13], [-4.68, -3.64, 53.79], [-2.17, -0.5, 53.73], [-6.02, 3.9, 53.21], [-7.34, -0.37, 53.38], [-3.65, -0.57, 53.41], [-7.8, 0.22, 52.77], [-3.74, 0.03, 52.64], [-3.86, -2.29, 52.69], [-7.35, 1.96, 52.57], [-7.38, 2.91, 52.35], [-3.64, 0.76, 50.99], [-6.2, -2.36, 50.93], [-7.66, -0.46, 50.91], [-6.57, 3.01, 50.76], [-4.55, -2.18, 50.81], [-5.87, 2.87, 50.09], [-4.39, -2.89, 50.16], [-4.54, -0.5, 49.83], [-6.22, 1.24, 49.81], [-6.34, 0.27, 49.69], [-4.61, -3.62, 48.5], [-2.05, -0.5, 48.39], [-5.98, 3.7, 48.35], [-7.16, 0.22, 48.18], [-3.67, -0.68, 48.11], [-7.79, 0.45, 47.46], [-3.8, -0.02, 47.38], [-3.75, -2.42, 47.21], [-7.41, 2.03, 47.2], [-7.27, 3.01, 47.06], [-3.69, 0.75, 45.9], [-6.26, -2.37, 45.79], [-7.65, -0.43, 45.74], [-6.46, 3.05, 45.58], [-4.63, -2.17, 45.51], [-5.83, 2.83, 44.85], [-4.5, -2.84, 44.78], [-4.55, -0.44, 44.6], [-6.22, 1.23, 44.58], [-6.35, 0.26, 44.45], [-4.61, -3.62, 43.29], [-2.05, -0.5, 43.17], [-5.98, 3.7, 43.13], [-7.16, 0.22, 42.97], [-3.67, -0.68, 42.9], [-7.79, 0.45, 42.24], [-3.8, -0.02, 42.17], [-3.75, -2.42, 42.0], [-7.41, 2.03, 41.98], [-7.27, 3.01, 41.85], [-3.69, 0.75, 40.69], [-6.26, -2.37, 40.57], [-7.65, -0.43, 40.53], [-6.46, 3.05, 40.36], [-4.63, -2.17, 40.3], [-5.83, 2.83, 39.64], [-4.5, -2.84, 39.57], [-4.55, -0.44, 39.39], [-6.22, 1.23, 39.37], [-6.35, 0.26, 39.26], [-4.66, -3.63, 38.04], [-2.09, -0.52, 37.92], [-5.93, 3.69, 37.91], [-7.12, 0.17, 37.69], [-3.76, -0.66, 37.63], [-7.79, 0.37, 37.01], [-3.83, 0.04, 36.94], [-3.75, -2.43, 36.82], [-7.37, 2.01, 36.78], [-7.29, 2.99, 36.71], [-3.57, 0.76, 35.29], [-6.13, -2.37, 35.19], [-7.78, -0.37, 35.19], [-6.44, 3.13, 35.07], [-4.39, -2.23, 34.96], [-5.82, 2.92, 34.35], [-3.99, -2.87, 34.36], [-4.67, -0.43, 34.29], [-6.21, 1.41, 34.24], [-6.34, 0.4, 34.16]], "largest_force_eV_per_A": 0.027}, "run_times": ["structure search with the learned potential PET-MAD and D3 (244 atoms): 765 s on 16 vCPUs (AMD EPYC).", "r²SCAN+rVV10 potentials and edges of a bulk crystal in our DFT code, 2 runs (6 to 20 atoms): 4 to 7 s each on 16 vCPUs (AMD EPYC).", "HSE06 band edges of a bulk crystal in our DFT code, 2 runs (6 to 20 atoms): 19 to 31 s each on 16 vCPUs (AMD EPYC, Intel Xeon).", "r²SCAN+rVV10 relaxation of a slab in our DFT code, 3 runs (84 to 244 atoms): 68 to 422 s each on 16 vCPUs (AMD EPYC).", "r²SCAN+rVV10 single point of a slab in our DFT code (244 atoms): 282 s on 60 vCPUs (AMD EPYC).", "r²SCAN+rVV10 single point of a slab in our DFT code, 2 runs (84 to 160 atoms): 105 to 189 s each on 16 vCPUs (AMD EPYC, Intel Xeon)."]}